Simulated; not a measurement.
{"material": "I4mm Pb₂ZrTiO₆(100) [perovskite (110)] on R3m BaTiO₃(11-20)", "family": "junctions of semiconductors and insulators", "design": {"substrate": "BaTiO3 R3m", "film": "Pb2ZrTiO6", "fit": 1}, "method": "One abrupt interface between two stoichiometric slabs in vacuum, at 0 K, with the film strained to the substrate. Indices are on the axes of each space group's standard setting. Each crystal was relaxed beforehand in r²SCAN+rVV10 in VASP. The learned potential PET-MAD ranked its faces and endings, and with D3 chose the arrangement, and but for magnetic metals and some other magnets set the film's thinning and inner displacements and each slab's far face, which DFT holds as they are. r²SCAN+rVV10 in our DFT code (PAW, 480 eV, dipole correction) relaxed up to 6 Å on each side of the interface, and the same atoms of each slab alone, for up to three pairs of endings. The values are those of the pair with the highest work of separation less the cost of its two cuts, which is the potential's less what the bare slabs gain in DFT. That pair's bare film is then compared, by its shape, with a table, made once beforehand, of the substrates that this library's calculations relaxed for the same cut of its face. Here the most like of them lies clearly above the lowest in a cell that tiles this one, of those with no more paired anions. So the film is also started from that lowest slab, strained to fit, and relaxed and run in the same way as the search's. It ends 0.28 J/m² lower, so the work of separation, the film's bare levels and the dipole are that film's. The field that carries the film's band edges to the interface in the joined cell is still fitted with the search's own film. Band edges are those of the unstrained bulk crystals in HSE06, plus any spin–orbit shift, lined up by the atoms' potentials in each slab's middle, and followed to the interface along any field there. The spin–orbit shifts of Pb₂ZrTiO₆ are HSE06's own, on that build. They're how far the whole zone's edges move, against the mean potential, when the coupling is turned on. The spin–orbit shifts of BaTiO₃ are from r²SCAN in VASP.", "check_against_measurements": {"summary": "The valence offsets were compared with published measurements on 103 pairs, whatever face was measured, and the conduction offsets on 40, many of them derived from measured gaps. They were 0.91 and 0.93 eV off (root mean square). Half of the valence offsets were within 0.38 eV, but 19 missed by over 1 eV, and the worst by 3.9 eV. Sorted afterwards, those with a face that is said to be made neutral by a partly filled plane, or with a warning of a field, did no better than predicting no change, and those with a gap of over 6 eV were about 1.2 eV off. The work and the dipole are unchecked. About a fifth of the library was added after this comparison: most of its magnets, ordered alloys and semimetals, every crystal of over 24 atoms, and those with Pr, Nd or a noble gas.", "properties": {"valence offset": {"bar": "missed, with a mean error in a change of 0.92 eV, against a bar of 0.35 and 1.76 for predicting no change", "least_change_taken_as_resolved": "0.95 eV"}, "conduction offset": {"bar": "missed, with a mean error in a change of 0.70 eV, against a bar of 0.35 and 1.42 for predicting no change", "least_change_taken_as_resolved": "0.95 eV"}}}, "known_limit": "Our DFT code often warns that a k-mesh, which is shifted off Γ, lacks the crystal's symmetry. For 107 bulk crystals with that warning, the HSE06 gaps were within 0.1 eV of VASP's. Its effect on the slabs is untested.", "warnings": ["Pb₂ZrTiO₆ is a small ordered cell, which stands for a crystal whose mixed atoms are usually disordered. Its gap and band edges may differ from a random one's by a few tenths of an eV.", "Nothing tests how far the two crystals would react in time, or whether this interface could be grown. Other faces, endings or oxygen contents can give very different values."], "caution": "Some of these results are doubtful; see the notes after them.", "substrate": {"formula": "BaTiO3", "space_group": "R3m", "lattice_lengths_A": [5.654, 5.654, 6.944], "face": "(11-20)", "cells_in_the_ending": 1, "outer_planes_before_relaxing": "O, BaTiO at 1.4 Å, O₂ at 2.8 Å (the cut goes through a plane of O₂, and leaves it partly filled, with O)", "on_the_relaxed_bare_face": "each element's outermost atom lies at a depth of 0.0 Å for O, 1.0 Å for Ba and 1.2 Å for Ti", "hse06_gap_eV": 3.67, "r2scan_rvv10_gap_without_spin_orbit_coupling_eV": 2.6, "spin_orbit_coupling_included": true, "bare_ionisation_energy_eV": 7.02, "bare_electron_affinity_eV": 3.35}, "film": {"formula": "Pb2ZrTiO6", "space_group": "I4mm", "lattice_lengths_A": [5.683, 5.683, 8.287], "face": "(100)", "cells_in_the_ending": 1, "outer_planes_before_relaxing": "O₂, Pb₂ZrTiO₂ at 1.5 Å, O₄ at 2.9 Å (the cut goes through a plane of O₄, and leaves it partly filled, with O₂)", "on_the_relaxed_bare_face": "each element's outermost atom lies at a depth of 0.0 Å for Pb, 0.3 Å for O, 1.8 Å for Zr and 2.2 Å for Ti", "note": "The lattice lengths are the unstrained crystal's, and the bare levels the strained film's.", "hse06_gap_eV": 3.11, "r2scan_rvv10_gap_without_spin_orbit_coupling_eV": 2.58, "spin_orbit_coupling_included": true, "bare_ionisation_energy_eV": 5.42, "bare_electron_affinity_eV": 2.31}, "fit": "1 cell of Pb₂ZrTiO₆(100) on 2 of BaTiO₃(11-20), with [010] along [1-102], in 45.3 Å² and 140 atoms; the film is strained by −0.3% and −3.4% in the plane and +2.0% along its normal", "values": {"valence_offset_eV": 0.7, "conduction_offset_eV": 0.15, "work_of_separation_J_per_m2": 2.52, "shortest_distance_across_A": 1.97, "interface_dipole_eV": -0.89, "alignment": "between types I and II, as the two conduction edges are nearly level"}, "standard_errors": {}, "definitions": {"valence_offset_eV": "The film's valence edge less the substrate's.", "conduction_offset_eV": "The film's conduction edge less the substrate's.", "work_of_separation_J_per_m2": "The energy to part the interface into two relaxed slabs, with the film still strained.", "shortest_distance_across_A": "The shortest distance between an atom of the substrate and one of the film.", "interface_dipole_eV": "How far joining raises the film's levels against the substrate's, from where a common vacuum level puts them."}, "search": ["the learned potential PET-MAD, with D3's dispersion, relaxed 32 placings, and has a work of separation of 2.86 J/m² for this one, against its own bare slabs", "BaTiO₃ ends, before relaxing and in one cell of its face, in O, BaTiO at 1.4 Å, O₂ at 2.8 Å (the cut goes through a plane of O₂, and leaves it partly filled, with O)", "Pb₂ZrTiO₆ ends, before relaxing and in one cell of its face, in O₂, Pb₂ZrTiO₂ at 1.5 Å, O₄ at 2.9 Å (the cut goes through a plane of O₄, and leaves it partly filled, with O₂)", "Pb₂ZrTiO₆'s indices are on its ordered cell's axes, and its (100) is the (110) face of its parent perovskite"], "other_endings": [], "bonding": "shortest distance across 1.97 Å (O–Ti, the film's atom first); contacts within 1.17 times their covalent radii and 0.7 Å of both atoms' shortest: O–Ti 4.4 per nm² at 1.97–2.13 Å, Zr–O 2.2 per nm² at 2.19 Å, Ti–O 2.2 per nm² at 2.22 Å, O–Ba 6.6 per nm² at 2.80–2.83 Å", "structure": {"cell_A": [[0.015, 5.664, 0.0], [-8.003, 0.0, 0.0], [0.0, 0.0, 53.76]], "symbols": "O Ba Ti O O O Ba Ti O O O Ba Ti O O O Ba Ti O O O Ba Ti O O O Ba Ti O O O Ba Ti O O O Ba Ti O O O Ba Ti O O O Ba Ti O O O Ba Ti O O O Ba Ti O O O Ba Ti O O O Ba Ti O O O O Pb Pb Zr Ti O O O O O O Pb Pb Zr Ti O O O O O O Pb Pb Zr Ti O O O O O O Pb Pb Zr Ti O O O O O O Pb Pb Zr Ti O O O O O O Pb Pb Zr Ti O O O O O O Pb Pb Zr Ti O O O O", "substrate_atoms": 70, "positions_from_the_learned_potential_A": [[-2.03, 4.23, 7.15], [-0.0, 5.64, 8.18], [-2.0, 3.03, 8.4], [-0.04, 2.67, 8.32], [-2.03, 4.16, 9.81], [-2.04, 1.24, 9.66], [0.0, 2.82, 11.18], [-1.94, 0.08, 11.12], [-0.06, 5.61, 11.12], [-2.04, 1.34, 12.54], [-2.03, 4.17, 12.58], [0.01, 5.66, 13.97], [-1.95, 2.89, 13.97], [-0.06, 2.77, 13.97], [-2.03, 4.17, 15.37], [-2.04, 1.34, 15.4], [0.0, 2.83, 16.8], [-1.96, 0.05, 16.8], [-0.05, 5.6, 16.8], [-2.04, 1.34, 18.19], [-2.03, 4.17, 18.23], [0.01, 5.66, 19.62], [-1.95, 2.89, 19.62], [-0.06, 2.77, 19.62], [-2.03, 4.15, 21.02], [-2.04, 1.32, 21.06], [-0.02, 2.83, 22.45], [-1.95, 0.05, 22.46], [-0.04, 5.6, 22.45], [-2.03, 1.33, 23.83], [-2.01, 4.17, 23.89], [-0.0, 5.66, 25.27], [-2.11, 2.85, 25.31], [-7.97, 2.77, 25.29], [-1.97, 4.12, 26.69], [-6.03, 4.23, 7.15], [-4.01, 5.64, 8.18], [-6.0, 3.03, 8.4], [-4.04, 2.67, 8.32], [-6.03, 4.16, 9.81], [-6.05, 1.24, 9.66], [-4.0, 2.82, 11.18], [-5.95, 0.08, 11.12], [-4.06, 5.61, 11.12], [-6.04, 1.34, 12.54], [-6.03, 4.17, 12.58], [-3.99, 5.66, 13.97], [-5.96, 2.89, 13.97], [-4.06, 2.77, 13.97], [-6.03, 4.17, 15.37], [-6.04, 1.34, 15.4], [-4.0, 2.83, 16.8], [-5.96, 0.05, 16.8], [-4.05, 5.6, 16.8], [-6.04, 1.34, 18.19], [-6.03, 4.17, 18.23], [-3.99, 5.66, 19.62], [-5.96, 2.89, 19.62], [-4.06, 2.77, 19.62], [-6.03, 4.16, 21.02], [-6.04, 1.33, 21.07], [-4.0, 2.83, 22.45], [-5.96, 0.06, 22.43], [-4.06, 5.6, 22.45], [-6.02, 1.32, 23.86], [-6.02, 4.15, 23.89], [-4.03, 5.66, 25.27], [-6.1, 2.87, 25.26], [-3.99, 2.78, 25.29], [-5.99, 4.1, 26.69], [-1.97, 1.86, 46.61], [-6.04, 4.02, 46.51], [-7.98, 2.77, 45.58], [-4.16, 2.83, 45.62], [-2.05, 0.26, 45.55], [-6.01, 5.44, 45.4], [-4.1, 0.08, 45.67], [-7.92, 0.14, 45.57], [-5.93, 4.52, 43.85], [-5.93, 1.65, 44.39], [-2.03, 1.27, 43.86], [-2.0, 4.1, 44.13], [-4.06, 0.2, 42.53], [-0.24, 0.21, 42.58], [-6.04, 2.86, 42.64], [-2.05, 2.95, 42.7], [-0.06, 2.67, 42.67], [-3.93, 2.69, 42.6], [-1.92, 1.35, 41.25], [-1.93, 4.11, 41.18], [-5.91, 4.18, 41.09], [-5.94, 1.27, 41.16], [-0.24, 3.01, 39.73], [-4.27, 3.04, 39.73], [-2.1, 0.04, 39.73], [-6.1, 0.06, 39.73], [-4.06, 5.5, 39.73], [-7.93, 5.48, 39.72], [-5.91, 4.18, 38.35], [-5.94, 1.27, 38.28], [-1.92, 1.35, 38.19], [-1.93, 4.11, 38.27], [-4.25, 0.17, 36.83], [-0.28, 0.21, 36.83], [-6.09, 2.88, 36.83], [-2.09, 2.89, 36.83], [-0.07, 2.67, 36.83], [-3.94, 2.65, 36.82], [-1.92, 1.35, 35.46], [-1.93, 4.11, 35.38], [-5.91, 4.18, 35.29], [-5.94, 1.27, 35.37], [-0.24, 3.01, 33.93], [-4.27, 3.04, 33.93], [-2.1, 0.04, 33.93], [-6.1, 0.06, 33.93], [-4.06, 5.5, 33.93], [-7.93, 5.48, 33.92], [-5.91, 4.18, 32.56], [-5.94, 1.27, 32.49], [-1.97, 1.3, 32.37], [-1.95, 4.06, 32.51], [-4.1, 0.25, 31.11], [-0.21, 0.24, 31.06], [-6.06, 2.9, 31.02], [-2.05, 2.92, 31.0], [-0.07, 2.66, 31.08], [-3.95, 2.65, 31.03], [-1.95, 1.35, 29.7], [-1.97, 4.15, 29.65], [-5.99, 4.11, 29.41], [-5.98, 1.23, 29.61], [-7.99, 3.04, 28.01], [-4.21, 3.03, 28.05], [-2.04, 0.06, 28.18], [-6.04, 0.1, 28.17], [-4.07, 5.48, 28.1], [-7.93, 5.48, 28.09], [-6.01, 1.33, 26.75], [-1.99, 1.36, 26.61]], "relaxed_positions_A": [[-2.03, 4.23, 7.15], [-0.0, 5.64, 8.18], [-2.0, 3.03, 8.4], [-0.04, 2.67, 8.32], [-2.03, 4.16, 9.81], [-2.04, 1.24, 9.66], [0.0, 2.82, 11.18], [-1.94, 0.08, 11.12], [-0.06, 5.61, 11.12], [-2.04, 1.34, 12.54], [-2.03, 4.17, 12.58], [0.01, 5.66, 13.97], [-1.95, 2.89, 13.97], [-0.06, 2.77, 13.97], [-2.03, 4.17, 15.37], [-2.04, 1.34, 15.4], [0.0, 2.83, 16.8], [-1.96, 0.05, 16.8], [-0.05, 5.6, 16.8], [-2.04, 1.34, 18.19], [-2.03, 4.17, 18.23], [0.01, 5.66, 19.62], [-1.95, 2.89, 19.62], [-0.06, 2.77, 19.62], [-2.03, 4.16, 21.01], [-2.04, 1.33, 21.05], [-0.02, 2.83, 22.45], [-1.95, 0.04, 22.46], [-0.05, 5.61, 22.45], [-2.02, 1.34, 23.83], [-2.01, 4.18, 23.88], [-0.0, 5.66, 25.27], [-2.1, 2.85, 25.3], [-7.97, 2.78, 25.29], [-1.97, 4.12, 26.69], [-6.03, 4.23, 7.15], [-4.01, 5.64, 8.18], [-6.0, 3.03, 8.4], [-4.04, 2.67, 8.32], [-6.03, 4.16, 9.81], [-6.05, 1.24, 9.66], [-4.0, 2.82, 11.18], [-5.95, 0.08, 11.12], [-4.06, 5.61, 11.12], [-6.04, 1.34, 12.54], [-6.03, 4.17, 12.58], [-3.99, 5.66, 13.97], [-5.96, 2.89, 13.97], [-4.06, 2.77, 13.97], [-6.03, 4.17, 15.37], [-6.04, 1.34, 15.4], [-4.0, 2.83, 16.8], [-5.96, 0.05, 16.8], [-4.05, 5.6, 16.8], [-6.04, 1.34, 18.19], [-6.03, 4.17, 18.23], [-3.99, 5.66, 19.62], [-5.96, 2.89, 19.62], [-4.06, 2.77, 19.62], [-6.03, 4.16, 21.02], [-6.04, 1.33, 21.06], [-4.0, 2.83, 22.45], [-5.96, 0.05, 22.44], [-4.06, 5.6, 22.45], [-6.02, 1.32, 23.86], [-6.02, 4.16, 23.88], [-4.03, 5.66, 25.27], [-6.1, 2.87, 25.26], [-3.98, 2.79, 25.29], [-5.99, 4.11, 26.68], [-1.96, 1.87, 46.61], [-6.03, 4.03, 46.51], [-7.98, 2.78, 45.58], [-4.15, 2.84, 45.62], [-2.04, 0.27, 45.55], [-6.01, 5.45, 45.4], [-4.1, 0.09, 45.67], [-7.92, 0.15, 45.57], [-5.93, 4.53, 43.85], [-5.92, 1.66, 44.39], [-2.03, 1.28, 43.86], [-1.99, 4.11, 44.13], [-4.05, 0.21, 42.53], [-0.24, 0.22, 42.58], [-6.04, 2.87, 42.64], [-2.05, 2.96, 42.7], [-0.06, 2.68, 42.67], [-3.93, 2.7, 42.6], [-1.92, 1.36, 41.25], [-1.93, 4.12, 41.18], [-5.91, 4.19, 41.09], [-5.94, 1.29, 41.16], [-0.24, 3.02, 39.73], [-4.27, 3.05, 39.73], [-2.09, 0.06, 39.73], [-6.09, 0.07, 39.73], [-4.06, 5.51, 39.73], [-7.93, 5.49, 39.72], [-5.91, 4.19, 38.35], [-5.94, 1.28, 38.28], [-1.92, 1.36, 38.19], [-1.93, 4.12, 38.27], [-4.25, 0.18, 36.83], [-0.28, 0.22, 36.83], [-6.09, 2.89, 36.83], [-2.08, 2.91, 36.83], [-0.07, 2.68, 36.83], [-3.93, 2.66, 36.82], [-1.92, 1.36, 35.46], [-1.93, 4.12, 35.38], [-5.91, 4.19, 35.29], [-5.94, 1.29, 35.37], [-0.24, 3.02, 33.93], [-4.27, 3.05, 33.93], [-2.09, 0.06, 33.93], [-6.09, 0.07, 33.93], [-4.06, 5.51, 33.93], [-7.93, 5.49, 33.92], [-5.91, 4.19, 32.56], [-5.94, 1.28, 32.49], [-1.97, 1.32, 32.37], [-1.95, 4.08, 32.5], [-4.11, 0.25, 31.11], [-0.21, 0.24, 31.06], [-6.06, 2.91, 31.02], [-2.05, 2.92, 31.0], [-0.07, 2.67, 31.07], [-3.95, 2.67, 31.03], [-1.95, 1.36, 29.7], [-1.95, 4.15, 29.63], [-5.99, 4.12, 29.41], [-5.97, 1.24, 29.6], [-8.02, 3.04, 28.04], [-4.22, 3.03, 28.05], [-2.05, 0.07, 28.17], [-6.04, 0.1, 28.16], [-4.07, 5.48, 28.09], [-7.93, 5.49, 28.09], [-6.0, 1.34, 26.75], [-1.99, 1.38, 26.62]], "largest_force_eV_per_A": 0.051}, "notes_on_the_results": {"warnings": ["BaTiO₃'s bare levels, and so the dipole, are those of its partly filled plane, and may be far from a real surface's. So may the line-up, where the crystals hardly bond.", "Pb₂ZrTiO₆'s bare levels, and so the dipole, are those of its partly filled plane, and may be far from a real surface's. So may the line-up, where the crystals hardly bond.", "The joined cell has rearranged, moving an atom of O in Pb₂ZrTiO₆ by 2.7 Å, and another search could end elsewhere.", "The crystals have begun to react or mix, and the values include that. These atoms have lost at least half of their shortest bonds to their own crystal, and are bonded to the other: 1 O of Pb₂ZrTiO₆ (from Pb to Ti).", "Alone, the slab of Pb₂ZrTiO₆ has rearranged, moving an atom of O by 3.0 Å. Its bare levels are that slab's, and the work is measured against it.", "In the joined cell, through much of the slab of Pb₂ZrTiO₆, some distances between neighbours have changed by about 0.3 Å beyond any strain, so it may no longer have the structure that is named.", "The joined cell is the search's own, and wasn't started again from the lower bare film, so it may not be the lowest. A lower one would have a higher work, and could have another line-up and dipole.", "The comparison with measurements had each search's own bare slabs and joined cell, so it doesn't test a work that is found this way.", "The comparison with measurements had no search of the whole zone, and took every spin–orbit shift from r²SCAN, so it doesn't test how the edges of Pb₂ZrTiO₆ are found here."]}, "run_times": ["structure search with the learned potential PET-MAD and D3 (140 atoms): 690 s on 16 vCPUs (AMD EPYC).", "r²SCAN+rVV10 potentials and edges of a bulk crystal in our DFT code, 2 runs (5 to 10 atoms): 7 to 8 s each on 16 vCPUs (AMD EPYC, Intel Xeon).", "HSE06 band edges of a bulk crystal in our DFT code, 2 runs (5 to 10 atoms): 6 to 39 s each on 16 vCPUs (AMD EPYC, Intel Xeon).", "r²SCAN+rVV10 relaxation of a slab in our DFT code, 3 runs (70 to 140 atoms): 51 to 372 s each on 16 vCPUs (AMD EPYC, Intel Xeon).", "r²SCAN+rVV10 single point of a slab in our DFT code, 3 runs (70 to 140 atoms): 41 to 172 s each on 16 vCPUs (AMD EPYC, Intel Xeon).", "r²SCAN+rVV10 relaxation of the film that starts from the table's slab in our DFT code (70 atoms): 92 s on 16 vCPUs (Intel Xeon).", "r²SCAN+rVV10 single point of the film that starts from the table's slab in our DFT code (70 atoms): 160 s on 16 vCPUs (Intel Xeon).", "HSE06 band edges of BaTiO₃, at listed points and over the zone, in our DFT code (5 atoms): 9 s on 16 vCPUs (AMD EPYC).", "HSE06 band edges of Pb₂ZrTiO₆, at listed points and over the zone, in our DFT code (10 atoms): 21 s on 16 vCPUs (AMD EPYC).", "HSE06 band edges of Pb₂ZrTiO₆ over the zone, without and with spin–orbit coupling, each started from r²SCAN, in our DFT code (10 atoms): 351 s on 16 vCPUs (Intel Xeon)."]}